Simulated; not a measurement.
{"formula": "Nb2Pt3S8", "space_group": "Pbam", "property": "orbital make-up of the electronic states", "method": {"name": "r²SCAN, with Löwdin's projections of the states", "program": "our DFT code", "known_error": "In our tests on 61 crystals, our DFT code and VASP agreed within 0.05 eV on a centre and 1 point on a share nine times in ten, but another choice of orbitals often changes a share by 10 to 60% of itself, and typically moves a centre by 0.1 eV, or by 0.3 for an early metal's d and 0.7 for a metal's p."}, "notes": ["Our DFT code projects the states on free atoms' orbitals, made orthogonal by Löwdin's method, and our own script averages over energy, so counts and shares are approximate.", "A shell's centre is the mean energy of the middle 80% of its filled states, over all its element's atoms, and its marks are the means around their 10% and 90% points. Its count includes its share of the bonds, so a formally empty shell has one too.", "Energies are from the valence-band top, and states are counted down to −12 eV, or −17 for Nb 4d and S 3p. A shell may have gaps between its marks, so its centre is a mean and needn't be a level. Weight in a distant band can pull a mark far out, and the centre too.", "The shares of the highest filled and the lowest empty state are means over any states that are degenerate with them. Those within 0.3 eV can differ, since a flatter band nearby can outweigh that state.", "The rest of the states lies in shells that aren't named, such as most elements' outer s, or in no orbital, as between the atoms. Most metals' empty p shells aren't projected on, so their neighbours' counts and shares take in part of that weight.", "These states are calculated without spin–orbit coupling, which would split Pt 5d."], "structure": {"cell": {"a": 10.62, "b": 14.566, "c": 3.471}, "sites": [["Pt", "2a", 0, 0, 0], ["Pt", "4g", 0.1421, 0.2741, 0], ["Nb", "4h", 0.197, 0.8761, 0.5], ["S", "4g", 0.0301, 0.8419, 0], ["S", "4g", 0.2201, 0.999, 0], ["S", "4h", 0.0716, 0.371, 0.5], ["S", "4h", 0.2362, 0.7098, 0.5]], "relaxed_in": "r²SCAN", "starting_structure": "a guess, made by putting other elements into another crystal's structure, and relaxing or resizing it with learned potentials"}, "values": {"filled_shells": {"Pt 5d": {"electrons_per_atom": 8.5, "centre_eV": -3.51, "lower_mark_eV": -5.9, "upper_mark_eV": -1.1}, "Nb 4d": {"electrons_per_atom": 3.9, "centre_eV": null, "lower_mark_eV": null, "upper_mark_eV": -0.9}, "S 3p": {"electrons_per_atom": 4.4, "centre_eV": -3.33, "lower_mark_eV": -6.0, "upper_mark_eV": -0.9}}, "shares_within_0.3_eV_of_the_valence_band_top_percent": {"S 3p": 51, "Pt 5d": 26, "Nb 4d": 19, "the rest": 4}, "shares_within_0.3_eV_of_the_conduction_band_bottom_percent": {"Nb 4d": 63, "S 3p": 18, "Pt 5d": 10, "the rest": 10}, "shares_of_the_highest_filled_state_percent": {"S 3p": 43, "Pt 5d": 28, "Nb 4d": 20, "the rest": 9}, "shares_of_the_lowest_empty_state_percent": {"Nb 4d": 67, "S 3p": 17, "Pt 5d": 5, "the rest": 10}}, "ground_state": {"method": "r²SCAN", "program": "our DFT code", "energy_above_hull_meV_per_atom": 0, "magnetic_order": "none"}, "notes_on_the_results": {"notes": ["Part of Nb 4d lies far down, among the s bands, which pull its lower mark down to −9.6 eV, and can pull its centre too, which comes out at −3.41 eV, so neither is given as a value.", "The remaining notes are on the crystal's structure and ground state.", "At its size, the gap in r²SCAN is typically 20 to 40% too narrow, by our tests, and can be under half the real one."]}, "run_times": {"this_property": ["Our DFT code, r²SCAN single point with density of states (26 atoms, 81 k-points, 384-point k-mesh for the density of states): 75 s on 16 vCPUs (AMD EPYC)."]}}